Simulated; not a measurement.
{"material": "I4₁md TaP(101) on P-3m1 TiS₂(0001)", "family": "metals on semiconductors and insulators", "design": {"substrate": "TiS2", "film": "TaP", "fit": 1}, "method": "One abrupt interface between two stoichiometric slabs in vacuum, at 0 K, with the film strained to the substrate. Indices are on the axes of each space group's standard setting. Each crystal was relaxed beforehand in r²SCAN+rVV10 in VASP. The learned potential PET-MAD ranked its faces and endings, and with D3 chose the arrangement, and but for magnetic metals and some other magnets set the film's thinning and inner displacements and each slab's far face, which DFT holds as they are. r²SCAN+rVV10 in our DFT code (PAW, 480 eV, dipole correction) relaxed up to 6 Å on each side of the interface, and the same atoms of each slab alone, for up to three pairs of endings. The values are those of the pair with the highest work of separation less the cost of its two cuts, which is the potential's less what the bare slabs gain in DFT. Band edges are those of the unstrained bulk crystals in HSE06, plus any spin–orbit shift from r²SCAN in VASP, lined up by the atoms' potentials in each slab's middle, and followed to the interface along any field there.", "check_against_measurements": {"summary": "The barriers were compared with published measurements on 249 pairs, whatever face was measured and with a pair's two barriers related by its measured gap, and were 0.45 eV off for electrons and 0.53 for holes (root mean square), with the largest misses on wide gaps. Their differences between two substrates under one metal beat predicting none, though for electrons only narrowly without the gaps of over 5 eV, but those between two metals on one substrate didn't: they were 0.44 eV off against 0.38, though 70% of those measured at 0.2 eV or more had the right sign. The works were compared with those of 62 pairs, mostly from liquid drops on ceramics or glass and then raised by 28% (the median by which the solid metals' calculated surface energies exceed their liquids' measured surface tensions), and were 0.76 J/m² too high on average, most of all on nitrides, SiC and diamond, and their differences were worse than predicting none (1.04 against 0.54 J/m²). The dipole is unchecked. Where two metals' barriers were calculated to differ by 0.65 eV or more, the measured difference was typically a third of that, so a ranking of metals is the calculation's, and may not hold in real contacts. The 25 electron barriers that were calculated at 0.6 eV or less, with 1.5 eV or more for holes, were 0.5 eV too low on average. About a fifth of the library was added after this comparison: most of its magnets, ordered alloys and semimetals, every crystal of over 24 atoms, and those with Pr, Nd or a noble gas. Eleven electron barriers with those metals, seven of them Cr's, were then 0.77 eV off, or 0.43 without Cr on BN, which was 2.2 eV too low. Three more were stopped unfinished.", "properties": {"electron barrier": {"bar": "missed, with an error in a change of substrate of 0.63 eV, against a bar of 0.40 and 1.31 for predicting no change", "least_change_taken_as_resolved": "0.65 eV"}, "hole barrier": {"bar": "missed, with an error in a change of substrate of 0.80 eV, against a bar of 0.40 and 1.71 for predicting no change", "least_change_taken_as_resolved": "0.8 eV"}}, "failed": {"a barrier's change between two metals on one substrate": "an error of 0.44 eV, against a bar of 0.40 and 0.38 for predicting no change", "work of separation": "an error in a change of 1.04 J/m², against a bar of 0.45 and 0.54 for predicting no change"}}, "known_limit": "Against measurements of liquid metals on crystals with a gap, this method's works of separation did worse than predicting no change. They are those of ideal, clean faces, and can be many times the measured ones, above all on diamond, SiC and nitrides.", "warnings": ["Nothing tests how far the two crystals would react in time, or whether this interface could be grown. Other faces, endings or oxygen contents can give very different values."], "caution": "Some of these results are doubtful; see the notes after them.", "substrate": {"formula": "TiS2", "space_group": "P-3m1", "lattice_lengths_A": [3.412, 3.412, 5.724], "face": "(0001)", "cells_in_the_ending": 1, "outer_planes_before_relaxing": "S, Ti at 1.4 Å, S at 2.8 Å", "on_the_relaxed_bare_face": "each element's outermost atom lies at a depth of 0.0 Å for S and 1.4 Å for Ti", "hse06_gap_eV": 0.61, "r2scan_rvv10_gap_without_spin_orbit_coupling_eV": 0.12, "spin_orbit_coupling_included": false, "bare_ionisation_energy_eV": 6.28, "bare_electron_affinity_eV": 5.66}, "film": {"formula": "TaP", "space_group": "I4_1md", "lattice_lengths_A": [3.318, 3.318, 11.35], "face": "(101)", "cells_in_the_ending": 1, "outer_planes_before_relaxing": "P, Ta at 0.5 Å, Ta at 1.3 Å, P at 2.4 Å", "on_the_relaxed_bare_face": "each element's outermost atom lies at a depth of 0.0 Å for P and 0.6 Å for Ta", "note": "The lattice lengths are the unstrained crystal's, and the bare levels the strained film's.", "bare_work_function_eV": 4.7}, "fit": "2 cells of TaP(101) on 4 of TiS₂(0001), with [010] along [11-20], in 40.3 Å² and 80 atoms; the film is strained by +2.9% and +0.0% in the plane and −0.9% along its normal", "values": {"electron_barrier_eV": 0.24, "hole_barrier_eV": 0.37, "work_of_separation_J_per_m2": 1.46, "shortest_distance_across_A": 2.33, "interface_dipole_eV": -1.21}, "standard_errors": {"electron_barrier_eV": 0.2, "hole_barrier_eV": 0.2, "interface_dipole_eV": 0.2}, "definitions": {"electron_barrier_eV": "The substrate's conduction edge less the Fermi level.", "hole_barrier_eV": "The Fermi level less the substrate's valence edge.", "work_of_separation_J_per_m2": "The energy to part the interface into two relaxed slabs, with the film still strained.", "shortest_distance_across_A": "The shortest distance between an atom of the substrate and one of the film.", "interface_dipole_eV": "How far joining raises the film's levels against the substrate's, from where a common vacuum level puts them.", "standard_errors": "Rough allowances for tied endings, a field in a slab, charge in r²SCAN's bands or a semimetal's gap on the k-mesh. They aren't statistical, and leave out the method's own error."}, "search": ["the learned potential PET-MAD, with D3's dispersion, relaxed 32 placings of 2 pairs of endings, and has a work of separation of 1.77 J/m² for this one", "TiS₂ ends, before relaxing and in one cell of its face, in S, Ti at 1.4 Å, S at 2.8 Å", "TaP ends, before relaxing and in one cell of its face, in P, Ta at 0.5 Å, Ta at 1.3 Å, P at 2.4 Å"], "other_endings": ["in the same DFT with TaP ending in P, P at 0.8 Å, Ta at 1.3 Å, Ta at 2.1 Å, which ranks 1.11 J/m² behind: electron barrier 0.28 eV, hole barrier 0.34 eV, dipole −0.35 eV and work of separation 0.52 J/m², with a bare work function of 5.59 eV for TaP and P–S nearest across (its joined cell's furthest atom, of Ti, moved 0.15 Å; less sure, for charge in r²SCAN's own bands)"], "bonding": "shortest distance across 2.33 Å (P–S, the film's atom first); contacts within 1.17 times their covalent radii and 0.7 Å of both atoms' shortest: P–S 2.5 per nm² at 2.33 Å, Ta–S 17.4 per nm² at 2.46–2.68 Å, P–Ti 5.0 per nm² at 2.56 Å", "structure": {"cell_A": [[3.412, 0.0, 0.0], [0.0, 11.82, 0.0], [0.0, 0.0, 48.0]], "symbols": "S Ti S S Ti S S Ti S S Ti S S Ti S S Ti S S Ti S S Ti S S Ti S S Ti S S Ti S S Ti S S Ti S S Ti S S Ti S S Ti S P Ta Ta P P Ta Ta P P Ta Ta P P Ta Ta P P Ta Ta P P Ta Ta P P Ta Ta P P Ta Ta P", "substrate_atoms": 48, "positions_from_the_learned_potential_A": [[1.7, 0.98, 7.21], [3.41, 11.81, 8.62], [3.41, 1.97, 10.02], [1.71, 0.98, 12.93], [0.0, 0.0, 14.34], [-0.0, 1.97, 15.74], [1.71, 0.98, 18.66], [0.0, 0.0, 20.06], [-0.0, 1.97, 21.47], [1.72, 1.46, 25.71], [0.01, 11.68, 25.98], [0.01, 0.43, 28.46], [3.41, 3.93, 7.21], [1.7, 2.94, 8.62], [1.7, 4.92, 10.02], [3.41, 3.94, 12.93], [1.71, 2.96, 14.34], [1.71, 4.93, 15.74], [3.41, 3.94, 18.66], [1.71, 2.96, 20.06], [1.71, 4.93, 21.47], [0.01, 3.91, 25.41], [1.72, 3.61, 27.07], [1.72, 5.95, 28.03], [1.7, 6.89, 7.21], [3.41, 5.9, 8.62], [3.41, 7.88, 10.02], [1.71, 6.9, 12.93], [-0.0, 5.91, 14.34], [-0.0, 7.88, 15.74], [1.71, 6.9, 18.66], [-0.0, 5.91, 20.06], [-0.0, 7.88, 21.47], [1.72, 6.68, 24.34], [0.01, 6.14, 25.88], [0.01, 8.19, 26.87], [3.41, 9.84, 7.21], [1.7, 8.85, 8.62], [1.7, 10.83, 10.02], [-0.0, 9.85, 12.93], [1.71, 8.87, 14.34], [1.71, 10.84, 15.74], [-0.0, 9.85, 18.66], [1.71, 8.87, 20.06], [1.71, 10.84, 21.47], [0.01, 10.16, 24.17], [1.72, 8.89, 25.3], [1.72, 10.43, 27.05], [0.01, 3.9, 40.79], [1.72, 7.76, 39.57], [1.72, 4.39, 38.97], [0.01, 6.27, 38.5], [0.01, 3.11, 37.56], [1.72, 6.69, 36.59], [1.72, 3.54, 35.76], [0.01, 5.35, 35.27], [0.01, 2.16, 34.47], [1.72, 5.78, 33.39], [1.72, 2.62, 32.66], [0.01, 4.43, 32.08], [1.72, 7.13, 31.2], [1.72, 4.81, 30.22], [0.01, 7.53, 29.29], [0.01, 3.41, 28.94], [1.71, 9.81, 40.79], [0.01, 1.85, 39.57], [0.01, 10.3, 38.97], [1.72, 0.36, 38.5], [1.72, 9.02, 37.56], [0.01, 0.78, 36.59], [0.01, 9.45, 35.76], [1.72, 11.26, 35.27], [1.72, 8.07, 34.47], [0.01, 11.66, 33.47], [0.01, 8.45, 32.6], [1.72, 10.28, 32.18], [0.01, 1.24, 31.44], [0.01, 10.78, 30.42], [1.72, 1.7, 29.67], [1.72, 9.46, 29.14]], "relaxed_positions_A": [[1.7, 0.98, 7.21], [3.41, 11.81, 8.62], [3.41, 1.97, 10.02], [1.71, 0.98, 12.93], [0.0, 0.0, 14.34], [0.0, 1.97, 15.74], [1.71, 0.98, 18.66], [0.0, 0.0, 20.06], [0.0, 1.97, 21.47], [1.71, 1.43, 25.76], [0.01, 11.66, 25.94], [0.01, 0.43, 28.46], [3.41, 3.93, 7.21], [1.7, 2.94, 8.62], [1.7, 4.92, 10.02], [3.41, 3.94, 12.93], [1.71, 2.96, 14.34], [1.71, 4.93, 15.74], [3.41, 3.94, 18.66], [1.71, 2.96, 20.06], [1.71, 4.93, 21.47], [0.01, 3.88, 25.43], [1.71, 3.63, 27.1], [1.71, 5.96, 28.09], [1.7, 6.89, 7.21], [3.41, 5.9, 8.62], [3.41, 7.88, 10.02], [1.71, 6.9, 12.93], [0.0, 5.91, 14.34], [0.0, 7.88, 15.74], [1.71, 6.9, 18.66], [0.0, 5.91, 20.06], [0.0, 7.88, 21.47], [1.71, 6.64, 24.34], [0.01, 6.13, 25.89], [0.01, 8.17, 26.87], [3.41, 9.84, 7.21], [1.7, 8.85, 8.62], [1.7, 10.83, 10.02], [0.0, 9.85, 12.93], [1.71, 8.87, 14.34], [1.71, 10.84, 15.74], [0.0, 9.85, 18.66], [1.71, 8.87, 20.06], [1.71, 10.84, 21.47], [0.01, 10.11, 24.13], [1.71, 8.85, 25.31], [1.71, 10.43, 27.03], [0.0, 3.89, 40.85], [1.71, 7.76, 39.62], [1.71, 4.39, 39.03], [0.01, 6.27, 38.56], [0.01, 3.11, 37.61], [1.71, 6.69, 36.64], [1.71, 3.53, 35.82], [0.01, 5.35, 35.33], [0.01, 2.16, 34.53], [1.71, 5.79, 33.44], [1.71, 2.63, 32.71], [0.01, 4.43, 32.14], [1.71, 7.15, 31.26], [1.71, 4.83, 30.29], [0.01, 7.58, 29.36], [0.01, 3.43, 29.0], [1.71, 9.8, 40.85], [0.01, 1.85, 39.62], [0.01, 10.3, 39.03], [1.71, 0.36, 38.56], [1.71, 9.02, 37.61], [0.01, 0.78, 36.64], [0.01, 9.44, 35.82], [1.71, 11.26, 35.33], [1.71, 8.07, 34.53], [0.01, 11.67, 33.51], [0.01, 8.48, 32.66], [1.71, 10.29, 32.23], [0.01, 1.26, 31.47], [0.01, 10.79, 30.43], [1.71, 1.72, 29.69], [1.71, 9.48, 29.15]], "largest_force_eV_per_A": 0.032}, "notes_on_the_results": {"warnings": ["The Fermi level has reached r²SCAN's own conduction band, whose carriers hold it back, so the barriers are less sure. The edges are read just behind the relaxed atoms.", "TaP has few states at its Fermi level, which its faces, strain or doping can therefore move, and it's calculated without spin–orbit coupling.", "The joined cell has rearranged, moving an atom of S in TiS₂ by 2.0 Å, and another search could end elsewhere.", "The crystals have begun to react or mix, and the values include that. These atoms have lost at least half of their shortest bonds to their own crystal, and are bonded to the other: 1 S of TiS₂ (from Ti to Ta)."]}, "run_times": ["structure search with the learned potential PET-MAD and D3 (80 atoms): 192 s on 16 vCPUs (AMD EPYC).", "r²SCAN+rVV10 potentials and edges of a bulk crystal in our DFT code (3 atoms): 9 s on 16 vCPUs (Intel Xeon).", "HSE06 band edges of a bulk crystal in our DFT code (3 atoms): 12 s on 16 vCPUs (Intel Xeon).", "r²SCAN+rVV10 relaxation of a slab in our DFT code, 5 runs (32 to 80 atoms): 28 to 214 s each on 16 vCPUs (AMD EPYC, Intel Xeon).", "r²SCAN+rVV10 single point of a slab in our DFT code, 2 runs (80 atoms): 265 to 274 s each on 60 vCPUs (Intel Xeon).", "r²SCAN+rVV10 single point of a slab in our DFT code, 3 runs (32 to 48 atoms): 73 to 94 s each on 16 vCPUs (AMD EPYC)."]}